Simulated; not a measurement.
{"material": "amorphous Si₇₂Y₂₈ oxide", "family": "silicate, aluminate and oxynitride glasses", "design": {"Al": 0, "Mg": 0, "Sr": 0, "La": 0, "Y": 28, "Sc": 0, "Ta": 0, "Ti": 0, "nitrogen": 0}, "nominal_atomic_percent": {"Si": 25.18, "Y": 9.79, "O": 65.03}, "method": "One small cell of this glass, which a learned potential quenched from the melt. r²SCAN in the DFT code relaxed the atoms without spin, in a cell whose volume the potential had set, and HSE06 was run on the result. A gap lies between a cell's highest filled and lowest empty levels at Γ, so tail and defect states count. The formation energy is from the elements' crystals and O₂ and N₂ molecules, with no correction. The quench is many orders of magnitude faster than any real melt's, and the glass has no hydrogen or pores, so a deposited film may be denser or lighter. This composition may crystallise or unmix when it is really melted.", "check_against_measurements": "None of these values has been checked against measurements.", "atoms_in_the_cell": {"O": 52, "Si": 20, "Y": 8}, "shows_crystalline_order": false, "formation_energy_ev_per_atom": -3.137, "r2scan_gap_ev": 4.846, "hse06_gap_ev": 5.919, "relaxation": {"converged": true, "steps": 6, "energy_change_ev": -0.101, "largest_force_left_ev_per_angstrom": 0.042}, "structure_from_the_learned_potential": {"cubic_cell_side_angstrom": 10.485, "positions_angstrom": {"O": [[1.643, 3.101, 5.058], [5.394, 8.419, 7.564], [2.521, 5.397, 6.362], [9.398, 9.984, 5.419], [8.48, 6.088, 3.834], [9.845, 4.002, 2.996], [3.825, 0.754, 4.809], [3.021, 3.121, 0.564], [8.989, 9.044, 2.18], [10.473, 1.481, 7.289], [3.548, 7.505, 3.626], [6.312, 9.514, 1.038], [1.122, 8.9, 1.66], [6.21, 1.076, 3.628], [7.898, 8.22, 7.45], [3.631, 5.145, 2.293], [10.385, 6.585, 2.232], [7.775, 4.246, 7.631], [4.201, 2.662, 2.88], [6.737, 7.39, 9.967], [4.856, 5.42, 7.635], [1.444, 9.859, 5.665], [7.717, 4.366, 10.234], [8.147, 3.534, 4.962], [6.969, 1.713, 0.318], [2.798, 4.653, 8.924], [6.539, 10.418, 6.281], [10.377, 0.478, 0.333], [3.241, 9.989, 7.996], [4.917, 7.201, 1.417], [9.067, 6.213, 8.625], [2.372, 0.234, 0.185], [6.918, 5.666, 5.832], [5.868, 3.062, 6.224], [7.51, 3.397, 2.279], [3.074, 7.263, 8.204], [9.887, 8.916, 9.059], [9.057, 1.545, 3.601], [4.229, 2.148, 8.896], [5.439, 3.844, 0.828], [0.359, 8.269, 4.045], [10.372, 7.8, 6.714], [6.965, 8.096, 4.615], [1.669, 2.391, 8.816], [0.371, 4.164, 6.978], [5.793, 5.956, 3.533], [1.298, 0.626, 2.817], [9.86, 3.515, 9.135], [4.446, 8.813, 9.955], [6.843, 10.267, 8.884], [4.093, 0.102, 2.328], [0.516, 5.55, 4.688]], "Si": [[9.401, 7.783, 8.039], [9.958, 5.558, 3.442], [8.69, 4.585, 8.952], [3.302, 5.68, 7.748], [4.44, 6.487, 2.786], [1.163, 0.077, 1.283], [4.635, 1.188, 3.433], [8.565, 3.059, 3.435], [3.031, 3.122, 9.413], [1.319, 4.536, 5.677], [7.031, 6.529, 4.404], [0.331, 2.898, 7.969], [7.117, 4.028, 6.105], [6.758, 9.44, 7.521], [10.337, 8.205, 2.462], [5.697, 8.152, 0.411], [3.958, 8.613, 8.386], [0.105, 8.925, 5.534], [6.964, 3.272, 0.759], [4.063, 3.73, 1.687]], "Y": [[4.701, 0.562, 0.222], [8.248, 10.224, 0.173], [2.703, 9.431, 3.748], [0.426, 1.343, 4.841], [7.655, 10.07, 4.087], [6.576, 6.406, 8.07], [4.823, 1.319, 6.73], [1.118, 0.04, 8.769]]}}, "structure_relaxed_by_dft": {"cubic_cell_side_angstrom": 10.485, "positions_angstrom": {"O": [[1.637, 3.113, 5.082], [5.381, 8.383, 7.572], [2.559, 5.391, 6.355], [9.417, 9.992, 5.401], [8.495, 6.106, 3.878], [9.86, 4.006, 3.03], [3.849, 0.778, 4.802], [3.042, 3.13, 0.588], [8.997, 9.049, 2.217], [0.027, 1.5, 7.294], [3.602, 7.503, 3.682], [6.311, 9.499, 1.034], [1.114, 8.88, 1.635], [6.232, 1.09, 3.638], [7.884, 8.222, 7.421], [3.607, 5.162, 2.32], [10.385, 6.581, 2.258], [7.79, 4.22, 7.581], [4.257, 2.681, 2.876], [6.711, 7.36, 9.964], [4.844, 5.421, 7.717], [1.461, 9.852, 5.678], [7.692, 4.375, 10.167], [8.114, 3.523, 4.923], [6.915, 1.73, 0.312], [2.764, 4.646, 8.924], [6.495, 10.414, 6.296], [10.374, 0.447, 0.322], [3.244, 9.984, 8.002], [4.909, 7.21, 1.429], [9.052, 6.206, 8.587], [2.37, 0.223, 0.185], [6.864, 5.66, 5.811], [5.846, 3.078, 6.206], [7.536, 3.413, 2.23], [3.044, 7.265, 8.205], [9.836, 8.913, 9.066], [9.064, 1.543, 3.576], [4.215, 2.156, 8.904], [5.44, 3.905, 0.82], [0.406, 8.292, 4.041], [10.375, 7.821, 6.719], [6.924, 8.092, 4.589], [1.662, 2.387, 8.866], [0.399, 4.197, 7.024], [5.826, 5.926, 3.478], [1.311, 0.599, 2.807], [9.844, 3.489, 9.145], [4.443, 8.799, 9.955], [6.838, 10.23, 8.894], [4.114, 0.12, 2.334], [0.514, 5.562, 4.722]], "Si": [[9.377, 7.788, 8.018], [9.961, 5.562, 3.471], [8.691, 4.566, 8.904], [3.293, 5.679, 7.769], [4.451, 6.485, 2.799], [1.158, 0.053, 1.279], [4.666, 1.205, 3.432], [8.569, 3.06, 3.407], [3.031, 3.129, 9.44], [1.327, 4.549, 5.7], [7.019, 6.531, 4.389], [0.356, 2.912, 7.992], [7.098, 4.031, 6.066], [6.728, 9.422, 7.525], [10.349, 8.201, 2.471], [5.691, 8.135, 0.41], [3.951, 8.599, 8.391], [0.123, 8.933, 5.524], [6.945, 3.296, 0.732], [4.079, 3.758, 1.701]], "Y": [[4.707, 0.529, 0.212], [8.245, 10.208, 0.176], [2.732, 9.42, 3.757], [0.444, 1.339, 4.793], [7.655, 10.057, 4.083], [6.58, 6.396, 8.065], [4.817, 1.345, 6.725], [1.116, 0.046, 8.775]]}}, "run_times": ["a learned potential's quench at 7 K/ps in LAMMPS, 4 melts to a run, 4 runs (398 to 403 atoms): 2,765 to 2,810 s each on 4 vCPUs (AMD EPYC).", "a learned potential's quench of 6 small cells in LAMMPS (80 atoms): 167 s on 4 vCPUs (AMD EPYC).", "r²SCAN relaxation, 6 runs (80 atoms): 29 to 70 s each on 16 vCPUs (Intel Xeon).", "r²SCAN single point, 6 runs (80 atoms): 7 to 16 s each on 16 vCPUs (Intel Xeon).", "HSE06 single point, 6 runs (80 atoms): 14 to 29 s each on 16 vCPUs (Intel Xeon)."]}